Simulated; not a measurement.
{"material": "amorphous Si₈₁Y₁₉ oxynitride with 34% N", "family": "silicate, aluminate and oxynitride glasses", "design": {"Al": 0, "Mg": 0, "Sr": 0, "La": 0, "Y": 19, "Sc": 0, "Ta": 0, "Ti": 0, "nitrogen": 34}, "nominal_atomic_percent": {"Si": 30.82, "Y": 7.23, "O": 40.89, "N": 21.06}, "method": "One small cell of this glass, which a learned potential quenched from the melt. r²SCAN in the DFT code relaxed the atoms without spin, in a cell whose volume the potential had set, and HSE06 was run on the result. A gap lies between a cell's highest filled and lowest empty levels at Γ, so tail and defect states count. The formation energy is from the elements' crystals and O₂ and N₂ molecules, with no correction. The quench is many orders of magnitude faster than any real melt's, and the glass has no hydrogen or pores, so a deposited film may be denser or lighter. This composition may crystallise, unmix or lose nitrogen when it is really melted.", "check_against_measurements": "None of these values has been checked against measurements.", "atoms_in_the_cell": {"N": 16, "O": 33, "Si": 24, "Y": 6}, "shows_crystalline_order": false, "formation_energy_ev_per_atom": -2.379, "r2scan_gap_ev": 3.552, "hse06_gap_ev": 4.523, "relaxation": {"converged": true, "steps": 6, "energy_change_ev": -0.12, "largest_force_left_ev_per_angstrom": 0.061}, "structure_from_the_learned_potential": {"cubic_cell_side_angstrom": 10.082, "positions_angstrom": {"N": [[9.114, 5.268, 4.515], [5.359, 8.066, 5.009], [5.874, 9.602, 8.845], [7.822, 0.678, 6.945], [7.867, 9.553, 4.567], [2.225, 5.963, 8.247], [9.408, 5.305, 7.666], [3.157, 7.822, 3.3], [6.3, 8.173, 0.729], [3.703, 9.519, 0.775], [2.335, 0.796, 8.418], [5.399, 0.837, 6.203], [9.572, 3.991, 2.067], [0.501, 1.856, 6.536], [0.074, 7.954, 3.965], [5.901, 2.406, 8.119]], "O": [[4.784, 5.505, 3.792], [8.072, 3.888, 9.952], [1.344, 0.896, 0.912], [0.21, 9.414, 7.511], [5.98, 0.958, 1.111], [3.434, 6.782, 0.636], [3.67, 2.097, 0.282], [7.423, 7.221, 8.344], [7.031, 5.041, 6.672], [5.081, 3.509, 5.506], [7.205, 7.23, 3.301], [8.18, 6.313, 1.121], [1.44, 5.637, 3.356], [3.18, 2.814, 6.856], [0.949, 3.253, 4.317], [4.802, 7.108, 8.571], [6.195, 3.206, 2.42], [3.272, 6.285, 5.628], [8.686, 8.91, 2.032], [2.059, 0.077, 5.701], [2.692, 8.339, 7.249], [5.925, 0.922, 3.764], [8.169, 7.263, 5.852], [1.393, 7.982, 1.625], [9.241, 1.532, 8.855], [0.801, 6.811, 6.129], [8.194, 1.353, 2.345], [0.289, 5.423, 0.034], [1.21, 3.492, 8.591], [7.594, 2.466, 5.102], [2.786, 1.788, 4.245], [4.374, 4.718, 9.462], [0.205, 0.615, 3.855]], "Si": [[3.034, 8.093, 1.474], [6.282, 0.733, 7.734], [2.251, 6.84, 6.805], [0.123, 4.471, 3.528], [1.207, 1.516, 4.848], [7.0, 8.088, 4.698], [8.995, 4.935, 0.794], [9.647, 6.744, 5.072], [0.733, 5.104, 8.597], [5.411, 9.663, 0.447], [8.031, 6.171, 7.257], [9.26, 9.424, 3.54], [2.718, 0.839, 0.105], [1.417, 7.306, 3.121], [1.824, 9.691, 7.271], [7.611, 7.691, 1.754], [7.075, 0.918, 5.265], [6.643, 1.641, 2.485], [4.858, 2.473, 6.726], [6.14, 7.882, 9.05], [1.811, 2.295, 7.667], [4.271, 6.923, 4.384], [9.454, 0.744, 7.443], [3.67, 6.11, 9.25]], "Y": [[9.628, 1.978, 0.933], [4.02, 10.012, 4.545], [6.855, 4.411, 4.36], [3.186, 4.013, 4.562], [8.139, 3.294, 7.632], [5.466, 3.204, 0.185]]}}, "structure_relaxed_by_dft": {"cubic_cell_side_angstrom": 10.082, "positions_angstrom": {"N": [[9.099, 5.265, 4.498], [5.366, 8.05, 4.999], [5.865, 9.614, 8.849], [7.807, 0.678, 6.917], [7.839, 9.553, 4.56], [2.241, 5.975, 8.257], [9.4, 5.317, 7.677], [3.151, 7.818, 3.312], [6.315, 8.174, 0.734], [3.718, 9.514, 0.782], [2.273, 0.785, 8.445], [5.38, 0.849, 6.198], [9.582, 3.974, 2.055], [0.484, 1.847, 6.537], [0.065, 7.954, 3.968], [5.903, 2.405, 8.103]], "O": [[4.76, 5.507, 3.765], [8.114, 3.875, 9.94], [1.387, 0.932, 0.969], [0.187, 9.395, 7.445], [6.027, 0.961, 1.108], [3.433, 6.757, 0.672], [3.716, 2.066, 0.238], [7.421, 7.236, 8.332], [7.015, 5.046, 6.689], [5.04, 3.506, 5.495], [7.207, 7.206, 3.304], [8.191, 6.3, 1.126], [1.429, 5.652, 3.349], [3.166, 2.799, 6.892], [0.937, 3.27, 4.322], [4.802, 7.116, 8.596], [6.238, 3.198, 2.411], [3.282, 6.302, 5.633], [8.692, 8.904, 2.037], [2.055, 0.086, 5.691], [2.684, 8.355, 7.257], [5.92, 0.925, 3.756], [8.181, 7.256, 5.851], [1.408, 7.989, 1.624], [9.246, 1.498, 8.853], [0.82, 6.795, 6.108], [8.217, 1.334, 2.403], [0.309, 5.433, 0.042], [1.179, 3.503, 8.583], [7.574, 2.475, 5.092], [2.768, 1.799, 4.226], [4.381, 4.724, 9.482], [0.207, 0.608, 3.867]], "Si": [[3.046, 8.087, 1.486], [6.272, 0.729, 7.72], [2.26, 6.856, 6.811], [0.112, 4.471, 3.515], [1.2, 1.527, 4.85], [7.0, 8.082, 4.685], [9.015, 4.925, 0.786], [9.643, 6.729, 5.074], [0.737, 5.128, 8.6], [5.434, 9.677, 0.459], [8.025, 6.172, 7.253], [9.245, 9.437, 3.546], [2.728, 0.828, 0.118], [1.414, 7.323, 3.125], [1.799, 9.7, 7.257], [7.63, 7.675, 1.762], [7.035, 0.934, 5.256], [6.671, 1.637, 2.494], [4.838, 2.485, 6.731], [6.147, 7.897, 9.054], [1.785, 2.286, 7.691], [4.266, 6.92, 4.384], [9.436, 0.721, 7.441], [3.687, 6.113, 9.276]], "Y": [[9.631, 1.962, 0.924], [4.011, 10.029, 4.546], [6.845, 4.416, 4.367], [3.17, 4.018, 4.51], [8.185, 3.299, 7.622], [5.493, 3.204, 0.175]]}}, "run_times": ["a learned potential's quench at 7 K/ps in LAMMPS, 4 melts to a run, 4 runs (397 to 402 atoms): 3,267 to 5,475 s each on 4 vCPUs (AMD EPYC, Intel Xeon).", "a learned potential's quench of 6 small cells in LAMMPS (84 atoms): 201 s on 4 vCPUs (AMD EPYC).", "r²SCAN relaxation, 6 runs (76 to 84 atoms): 16 to 48 s each on 16 vCPUs (AMD EPYC).", "r²SCAN single point, 6 runs (76 to 84 atoms): 6 to 17 s each on 16 vCPUs (AMD EPYC, Intel Xeon).", "HSE06 single point, 6 runs (76 to 84 atoms): 13 to 42 s each on 16 vCPUs (AMD EPYC, Intel Xeon)."]}